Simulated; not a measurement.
{"property": "local vibrational modes of a defect", "host": "θ-Al₂O₃", "formula": "Al2O3", "defect": "F on a site of O paired with an interstitial H", "symbol": "F_O–H_i", "charge": "0", "space_group_of_the_host": "C2/m", "series": ["Local modes of an interstitial H paired with another defect, in θ-Al₂O₃", "Local modes of F_O–H_i in θ-Al₂O₃, by charge", "Local modes of F_O–H_i(0) across hosts"], "method": "Every value is calculated by DFT, and not measured, in the plane-wave PAW program VASP 6.6.1, and is in the meta-GGA r²SCAN unless it's under another method's name. The cell has 100 sites, on the lattice of r²SCAN in our DFT code, with one mean-value k-point, a cutoff of 500 eV and the PAW files Al, F_GW_new, H_GW and O_GW_new. Each run began with a rough one in PBEsol. The form and spin that it starts from were the lowest at this charge in HSE06, in a search of many sites, shapes and spins in our DFT code, on an earlier build, in which this charge is stable for some Fermi levels. That leaves out states whose carrier spreads into the host's bands. Such a search misses a lower form in about 4% of cases. r²SCAN relaxed that start, and moved each light atom (H#2 and F#1) by ±0.02 Å along three axes. The other force constants began as the perfect supercell's in r²SCAN, with guessed springs for new bonds. Those that a local mode needs were then calculated, by further moves along it, until at least 95% of it lay along calculated moves. That analysis is by our own code. To compare methods, the screened hybrid HSE06 and the GGAs PBEsol and RPBE were each set to relax the defect in that cell, and to move it there along the highest of those modes, up to three (only the highest of a degenerate set), allowing for a small change in their shape. All keep that one lattice. Each method's own would change its values. A stretch's anharmonic levels solve Schrödinger's equation on r²SCAN's curve along that mode alone. That leaves out its coupling to bends, rotation and the neighbours' own motion, which matters most for H between two atoms or in a strong hydrogen bond. There is no dispersion term, spin–orbit coupling, temperature or zero-point expansion of the lattice.", "lab_check": "For modes of H, r²SCAN passed a check against 43 measured lines, mostly stretches, in Si, Ge, III–V and II–VI compounds and oxides. Taking the anharmonic fundamental where one is given, it was 3.3% off on average and 12% at worst, and its changes between defects in one host were 15% off, with the right sign in all 61 that were over 3%. Ten of those stretches have only a harmonic value, which was 5% too high on average. With the same anharmonic shifts, HSE06 was about 4% off (mostly too high), PBEsol 6% (mostly too low) and RPBE 3%. For modes of heavier atoms, r²SCAN passed a check against 45 measured lines in semiconductors, with none in an oxide. It found no mode for one. Its harmonic values of the rest were 2.0% off on average and 9% at worst, and its changes between defects in one host were 8% off, with the right sign in 269 of the 270 that were over 3%. HSE06 was about 2% off, and PBEsol and RPBE 3 to 4% too low. Over both H and heavier atoms, 45 isotope shifts were 4.6% off. Most of the measured lines were read in abstracts, reviews and tables, and no mode in a gap of the host's bands was among them.", "known_error": "In 95 defects in oxides, nitrides and other crystals with wide gaps, a cell of about twice this size changed local modes by 0.5% on average and 2.6% at most, but for one that relaxed otherwise. A 2×2×2 k-mesh changed those of about 120 defects by 0.2% on average and 3% at most. Harder PAW files at 950 eV changed 115 defects' modes by 0.5% on average and 7% at most. Moving every atom changed three defects' by at most 0.2%. A mode near a band's edge can count as local in one cell and not in another, and one can be missed if it's weakly localised, above all in a gap, or if it lies mostly on a displaced neighbour. Under 1,000 cm⁻¹ HSE06's values, which come from its forces, are now and then rough. ", "definitions": "A local mode here lies outside the perfect crystal's phonon bands (over 1% above their top, or in a gap and 2.5% clear of them), and has at least 30% of its kinetic energy on the light atoms and their neighbours. The defect's other atoms may have modes of their own, which are given apart, and only where they were calculated and lie over 2% above the bands. The point group is that of the atoms within about 3 Å of the defect, to 0.05 Å. Modes that it makes degenerate are given as one, at their mean, since the cell's shape and its k-points can split them, and can lower the point group too. Wavenumbers are harmonic unless they're called anharmonic, and are for each element's commonest isotope. Whether a mode shows in infrared absorption or Raman scattering isn't calculated. A light atom's force constants and own wavenumbers are with every other atom held, along its three principal axes, and aren't lines of a spectrum. Its quartiles are those of the wavenumbers among which its kinetic energy along that axis is shared once all atoms move. Inside the host's bands these are rough, since they rest mostly on the perfect crystal's force constants, and are no sharp lines. A small v is a vacancy.", "structure_in_r²SCAN": {"shape": "One F lies on a 3-fold site of O, with 3 Al at 1.86 to 2.11 Å and 1 H at 2.11 Å. One H lies between the sites, with 2 Al at 1.60 to 1.68 Å. Those two atoms are 2.11 Å apart.", "point_group": "C1", "atoms_Å": {"F#1": "0.000 0.000 0.000", "H#2": "-0.613 -1.514 1.341", "Al#3": "0.298 -0.310 1.872", "Al#4": "0.270 -2.895 1.710", "Al#5": "0.276 1.409 -1.190", "Al#6": "0.263 -1.714 -1.200"}, "largest_force_left_eV/Å": 0.01}, "electrons_in_r²SCAN": {"net_spin_μB": 0, "least_gap_within_one_spin_at_the_k_point_eV": 5.29, "energies_of_other_net_spins_above_it_unrelaxed_eV": {"2 μB": 5.86}}, "top_of_the_host's_phonon_bands_in_r²SCAN": "955 cm⁻¹, from the force constants of a perfect cell of 190 sites. Those lack the long-range field of the longest longitudinal optical waves, which may lie higher, or in a gap. Without that field a gap among the optical bands can also close, and a mode in it then isn't listed.", "local_modes": [{"r²SCAN_wavenumber_cm⁻¹": 2005, "degeneracy": 1, "lies": "110% above the host's phonon bands", "motion": "It mainly stretches Al#3–H#2.", "shares_of_its_kinetic_energy": {"H#2": 0.98}, "moves_for_a_longest_of_1": {"H#2": "-0.42 -0.87 -0.25"}, "changes_of_bonds_with_those_moves": {"H#2–Al#3": 1.0, "H#2–Al#4": -0.44, "F#1–H#2": 0.59}, "isotopes_in_r²SCAN": [{"change": "D in place of H at H#2", "wavenumber_cm⁻¹": 1437, "shift_cm⁻¹": -568.7, "ratio_of_H's_to_D's": 1.396}], "anharmonic_in_r²SCAN": {"fundamental_cm⁻¹": "not given, as the stretch pulls on the neighbours too hard for one coordinate to describe it, which makes its harmonic value rough too", "change_in_Al#3–H#2_in_Å_and_energy_in_eV": ["-0.326 1.161", "-0.163 0.238", "0.000 0.000", "0.163 0.174", "0.326 0.602", "0.488 1.184"]}, "by_method_cm⁻¹": {"r²SCAN": 2005, "HSE06": 1977, "PBEsol": 1921, "RPBE": 1979, "r²SCAN with harder PAW files at 950 eV": 2006}, "methods'_range_as_%_of_their_mean": 4.3}, {"r²SCAN_wavenumber_cm⁻¹": 1698, "degeneracy": 1, "lies": "78% above the host's phonon bands", "shares_of_its_kinetic_energy": {"H#2": 0.97}, "moves_for_a_longest_of_1": {"H#2": "-0.83 0.48 -0.28"}, "changes_of_bonds_with_those_moves": {"H#2–Al#3": 0.21, "H#2–Al#4": 0.91, "F#1–H#2": -0.29}, "isotopes_in_r²SCAN": [{"change": "D in place of H at H#2", "wavenumber_cm⁻¹": 1221, "shift_cm⁻¹": -477.1, "ratio_of_H's_to_D's": 1.391}], "by_method_cm⁻¹": {"r²SCAN": 1698, "HSE06": 1682, "PBEsol": 1630, "RPBE": 1686, "r²SCAN with harder PAW files at 950 eV": 1700}, "methods'_range_as_%_of_their_mean": 4.1}, {"r²SCAN_wavenumber_cm⁻¹": 1215, "degeneracy": 1, "lies": "27% above the host's phonon bands", "motion": "H#2 moves across its bonds to Al#3 and Al#4: a bend, or wag.", "shares_of_its_kinetic_energy": {"H#2": 0.93}, "moves_for_a_longest_of_1": {"H#2": "-0.37 -0.09 0.93"}, "changes_of_bonds_with_those_moves": {"F#1–H#2": 0.79}, "isotopes_in_r²SCAN": [{"change": "D in place of H at H#2", "no_value": "It then mixes with other modes, or no longer counts as local."}], "by_method_cm⁻¹": {"r²SCAN": 1215, "HSE06": 1194, "PBEsol": 1146, "RPBE": 1172, "r²SCAN with harder PAW files at 950 eV": 1213}, "methods'_range_as_%_of_their_mean": 5.8}], "light_atoms_in_r²SCAN": [{"atom": "H#2", "neighbours_Å": {"Al#3": 1.601, "Al#4": 1.68}, "angle_between_them_°": 104, "principal_axes": [{"axis": "-0.42 -0.87 -0.25", "force_constant_eV/Å²": 14.6, "own_wavenumber_cm⁻¹": 1983, "quartiles_cm⁻¹": [2010, 2010, 2010]}, {"axis": "-0.83 0.48 -0.27", "force_constant_eV/Å²": 10.4, "own_wavenumber_cm⁻¹": 1677, "quartiles_cm⁻¹": [1700, 1700, 1700]}, {"axis": "-0.36 -0.09 0.93", "force_constant_eV/Å²": 5.16, "own_wavenumber_cm⁻¹": 1180, "quartiles_cm⁻¹": [1220, 1220, 1220]}], "harmonic_zero_point_energy_saved_by_D_meV": 87}, {"atom": "F#1", "neighbours_Å": {"Al#5": 1.865, "Al#3": 1.921, "Al#6": 2.108, "H#2": 2.113}, "principal_axes": [{"axis": "-0.12 -0.56 0.82", "force_constant_eV/Å²": 16.8, "own_wavenumber_cm⁻¹": 491, "quartiles_cm⁻¹": [370, 450, 510]}, {"axis": "0.54 0.66 0.53", "force_constant_eV/Å²": 7.15, "own_wavenumber_cm⁻¹": 320, "quartiles_cm⁻¹": [240, 280, 340]}, {"axis": "0.83 -0.51 -0.22", "force_constant_eV/Å²": 4.6, "own_wavenumber_cm⁻¹": 256, "quartiles_cm⁻¹": [180, 220, 270]}]}], "bonds_by_method_Å": {"H#2–Al#3": {"r²SCAN": 1.601, "HSE06": 1.605, "PBEsol": 1.618, "RPBE": 1.603, "r²SCAN with harder PAW files at 950 eV": 1.6}, "mean from F#1 to Al#5 and Al#3": {"r²SCAN": 1.893, "HSE06": 1.896, "PBEsol": 1.898, "RPBE": 1.902, "r²SCAN with harder PAW files at 950 eV": 1.892}}, "host_crystal": {"primitive_cell_Å": ["0.0000 2.9100 0.0000", "-1.3533 0.0000 5.4554", "5.9045 -1.4550 -0.0128"], "supercell_matrices": {"100 sites": [[-2, 1, 1], [-3, -1, -1], [0, -2, 0]]}}, "run_times": ["r²SCAN relaxation, force constants and local modes, in VASP, in the small cell (101 atoms): 2,915 s on 16 vCPUs (AMD EPYC).", "HSE06 relaxation and displacements, in VASP, in the small cell (101 atoms): 2,322 s on 32 vCPUs (AMD EPYC).", "PBEsol relaxation and displacements, in VASP, in the small cell (101 atoms): 346 s on 16 vCPUs (Intel Xeon).", "RPBE relaxation and displacements, in VASP, in the small cell (101 atoms): 479 s on 16 vCPUs (AMD EPYC).", "r²SCAN relaxation and displacements, in VASP, in the small cell, with harder PAW files at 950 eV (101 atoms): 4,341 s on 16 vCPUs (Intel Xeon).", "r²SCAN single point at another spin, in VASP, in the small cell (101 atoms): 210 s on 16 vCPUs (AMD EPYC)."]}